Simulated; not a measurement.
{"material": "Fm-3m Pt(100) on P4mm BaTiO₃(100)", "family": "metals on semiconductors and insulators", "design": {"substrate": "BaTiO3", "film": "Pt", "fit": 1}, "method": "One abrupt interface between two stoichiometric slabs in vacuum, at 0 K, with the film strained to the substrate. Indices are on the axes of each space group's standard setting. Each crystal was relaxed beforehand in r²SCAN+rVV10 in VASP. The learned potential PET-MAD ranked its faces and endings, and with D3 chose the arrangement, and but for magnetic metals and some other magnets set the film's thinning and inner displacements and each slab's far face, which DFT holds as they are. r²SCAN+rVV10 in our DFT code (PAW, 480 eV, dipole correction) relaxed up to 6 Å on each side of the interface, and the same atoms of each slab alone, for up to three pairs of endings. The values are those of the pair with the highest work of separation less the cost of its two cuts, which is the potential's less what the bare slabs gain in DFT. Band edges are those of the unstrained bulk crystals in HSE06, plus any spin–orbit shift from r²SCAN in VASP, lined up by the atoms' potentials in each slab's middle, and followed to the interface along any field there.", "check_against_measurements": {"summary": "The barriers were compared with published measurements on 249 pairs, whatever face was measured and with a pair's two barriers related by its measured gap, and were 0.45 eV off for electrons and 0.53 for holes (root mean square), with the largest misses on wide gaps. Their differences between two substrates under one metal beat predicting none, though for electrons only narrowly without the gaps of over 5 eV, but those between two metals on one substrate didn't: they were 0.44 eV off against 0.38, though 70% of those measured at 0.2 eV or more had the right sign. The works were compared with those of 62 pairs, mostly from liquid drops on ceramics or glass and then raised by 28% (the median by which the solid metals' calculated surface energies exceed their liquids' measured surface tensions), and were 0.76 J/m² too high on average, most of all on nitrides, SiC and diamond, and their differences were worse than predicting none (1.04 against 0.54 J/m²). The dipole is unchecked. Where two metals' barriers were calculated to differ by 0.65 eV or more, the measured difference was typically a third of that, so a ranking of metals is the calculation's, and may not hold in real contacts. The 25 electron barriers that were calculated at 0.6 eV or less, with 1.5 eV or more for holes, were 0.5 eV too low on average. About a fifth of the library was added after this comparison: most of its magnets, ordered alloys and semimetals, every crystal of over 24 atoms, and those with Pr, Nd or a noble gas. Eleven electron barriers with those metals, seven of them Cr's, were then 0.77 eV off, or 0.43 without Cr on BN, which was 2.2 eV too low. Three more were stopped unfinished.", "properties": {"electron barrier": {"bar": "missed, with an error in a change of substrate of 0.63 eV, against a bar of 0.40 and 1.31 for predicting no change", "least_change_taken_as_resolved": "0.65 eV"}, "hole barrier": {"bar": "missed, with an error in a change of substrate of 0.80 eV, against a bar of 0.40 and 1.71 for predicting no change", "least_change_taken_as_resolved": "0.8 eV"}}, "failed": {"a barrier's change between two metals on one substrate": "an error of 0.44 eV, against a bar of 0.40 and 0.38 for predicting no change", "work of separation": "an error in a change of 1.04 J/m², against a bar of 0.45 and 0.54 for predicting no change"}}, "known_limit": "Against measurements of liquid metals on crystals with a gap, this method's works of separation did worse than predicting no change. They are those of ideal, clean faces, and can be many times the measured ones, above all on diamond, SiC and nitrides.", "warnings": ["Nothing tests how far the two crystals would react in time, or whether this interface could be grown. Other faces, endings or oxygen contents can give very different values."], "substrate": {"formula": "BaTiO3", "space_group": "P4mm", "lattice_lengths_A": [3.976, 3.976, 4.038], "face": "(100)", "cells_in_the_ending": 1, "outer_planes_before_relaxing": "TiO₂, BaO at 2.0 Å", "on_the_relaxed_bare_face": "each element's outermost atom lies at a depth of 0.0 Å for O, 0.1 Å for Ti and 1.9 Å for Ba", "hse06_gap_eV": 3.28, "r2scan_rvv10_gap_without_spin_orbit_coupling_eV": 2.21, "spin_orbit_coupling_included": true, "bare_ionisation_energy_eV": 7.45, "bare_electron_affinity_eV": 4.16}, "film": {"formula": "Pt", "space_group": "Fm-3m", "lattice_lengths_A": [3.935, 3.935, 3.935], "face": "(100)", "cells_in_the_ending": 1, "outer_planes_before_relaxing": "Pt, Pt at 2.0 Å", "note": "The lattice lengths are the unstrained crystal's, and the bare levels the strained film's.", "bare_work_function_eV": 5.78}, "fit": "2 cells of Pt(100) on 1 of BaTiO₃(100), with [010] along [010], in 16.1 Å² and 37 atoms; the film is strained by +2.6% and +1.0% in the plane and −3.0% along its normal", "values": {"electron_barrier_eV": 0.43, "hole_barrier_eV": 2.85, "work_of_separation_J_per_m2": 2.09, "shortest_distance_across_A": 2.1, "interface_dipole_eV": 1.18}, "standard_errors": {}, "definitions": {"electron_barrier_eV": "The substrate's conduction edge less the Fermi level.", "hole_barrier_eV": "The Fermi level less the substrate's valence edge.", "work_of_separation_J_per_m2": "The energy to part the interface into two relaxed slabs, with the film still strained.", "shortest_distance_across_A": "The shortest distance between an atom of the substrate and one of the film.", "interface_dipole_eV": "How far joining raises the film's levels against the substrate's, from where a common vacuum level puts them."}, "search": ["the learned potential PET-MAD, with D3's dispersion, relaxed 32 placings of 2 pairs of endings, and has a work of separation of 2.18 J/m² for this one", "BaTiO₃ ends, before relaxing and in one cell of its face, in TiO₂, BaO at 2.0 Å"], "other_endings": ["in the same DFT with BaTiO₃ ending in BaO, TiO₂ at 2.0 Å, which ranks 1.24 J/m² behind: electron barrier 2.64 eV, hole barrier 0.64 eV, dipole +2.59 eV and work of separation 0.84 J/m², with a bare ionisation energy of 3.83 eV for BaTiO₃ and Pt–Ba nearest across (its joined cell's furthest atom, of Pt, moved 0.12 Å; less sure, for charge in r²SCAN's own bands)"], "bonding": "shortest distance across 2.10 Å (Pt–O, the film's atom first); contacts within 1.17 times their covalent radii and 0.7 Å of both atoms' shortest: Pt–O 12.5 per nm² at 2.10 Å", "structure": {"cell_A": [[3.976, 0.0, 0.0], [0.0, 4.038, 0.0], [0.0, 0.0, 43.2]], "symbols": "Ba O Ti O O Ba O Ti O O Ba O Ti O O Ba O Ti O O Ba O Ti O O Pt Pt Pt Pt Pt Pt Pt Pt Pt Pt Pt Pt", "substrate_atoms": 25, "positions_from_the_learned_potential_A": [[0.01, 0.02, 6.95], [1.98, 1.97, 6.9], [2.0, 2.07, 8.79], [1.99, 3.97, 8.8], [3.97, 1.98, 8.81], [0.0, 0.01, 10.85], [1.99, 1.97, 10.84], [1.99, 2.09, 12.81], [1.99, 3.95, 12.81], [0.0, 1.97, 12.81], [0.0, 0.01, 14.8], [1.99, 1.97, 14.8], [1.99, 2.09, 16.79], [1.99, 3.95, 16.79], [0.0, 1.97, 16.79], [0.0, 0.01, 18.77], [1.99, 1.97, 18.77], [1.93, 2.09, 20.74], [2.0, 3.95, 20.76], [0.04, 1.97, 20.76], [3.97, 4.04, 22.74], [2.0, 1.98, 22.76], [1.97, 2.04, 24.72], [1.99, 3.98, 24.66], [0.02, 1.98, 24.66], [0.02, 3.97, 36.3], [0.02, 1.95, 34.45], [0.02, 3.97, 32.54], [0.03, 1.94, 30.64], [0.01, 4.0, 28.72], [3.88, 2.2, 26.72], [2.01, 1.95, 36.3], [2.01, 3.97, 34.45], [2.01, 1.95, 32.54], [2.01, 3.96, 30.64], [2.0, 1.98, 28.72], [1.9, 0.17, 26.73]], "relaxed_positions_A": [[0.01, 0.02, 6.95], [1.98, 1.97, 6.9], [2.0, 2.07, 8.79], [1.99, 3.97, 8.8], [3.97, 1.98, 8.81], [0.0, 0.01, 10.85], [1.99, 1.97, 10.84], [1.99, 2.09, 12.81], [1.99, 3.95, 12.81], [0.0, 1.97, 12.81], [0.0, 0.01, 14.8], [1.99, 1.97, 14.8], [1.99, 2.09, 16.79], [1.99, 3.95, 16.79], [0.0, 1.97, 16.79], [0.0, 0.01, 18.77], [1.99, 1.97, 18.77], [1.95, 2.09, 20.76], [2.0, 3.95, 20.76], [0.03, 1.97, 20.76], [3.97, 4.03, 22.75], [2.0, 1.98, 22.75], [1.98, 2.02, 24.72], [1.99, 3.99, 24.66], [0.01, 1.99, 24.66], [-0.01, 4.03, 36.23], [-0.01, 2.01, 34.38], [-0.01, 4.03, 32.48], [-0.01, 2.01, 30.61], [-0.01, 4.03, 28.73], [3.94, 2.08, 26.75], [1.98, 2.01, 36.23], [1.98, 4.03, 34.38], [1.98, 2.01, 32.48], [1.98, 4.03, 30.61], [1.98, 2.01, 28.72], [1.96, 0.06, 26.75]], "largest_force_eV_per_A": 0.034}, "run_times": ["structure search with the learned potential PET-MAD and D3 (37 atoms): 123 s on 16 vCPUs (AMD EPYC).", "r²SCAN+rVV10 potentials and edges of a bulk crystal in our DFT code (5 atoms): 7 s on 16 vCPUs (Intel Xeon).", "HSE06 band edges of a bulk crystal in our DFT code (5 atoms): 14 s on 16 vCPUs (Intel Xeon).", "r²SCAN+rVV10 relaxation of a slab in our DFT code, 5 runs (12 to 37 atoms): 22 to 122 s each on 16 vCPUs (AMD EPYC, Intel Xeon).", "r²SCAN+rVV10 single point of a slab in our DFT code, 5 runs (12 to 37 atoms): 16 to 61 s each on 16 vCPUs (AMD EPYC, Intel Xeon)."]}